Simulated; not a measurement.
{"formula": "Sr3Sc2(SeO3)6", "space_group": "R-3c", "property": "elastic stiffness", "method": {"name": "r²SCAN, from the stresses under strains of about 1% with the atoms relaxed, at 0 K", "program": "dft", "known_error": "In our tests of r²SCAN on semiconductors and insulators without moments, the bulk modulus was typically 6% from the measured one (167 crystals), and the shear modulus 4%, mostly too high (57)."}, "notes": ["The constants are the independent ones, in Voigt's notation, with x along a and y in the plane of a and b.", "The first three moduli are a polycrystal's, as Hill's means of Reuss's and Voigt's bounds, and they give the sound speeds and the Debye temperature. The hydrostatic bulk modulus is a single crystal's, in the limit of zero pressure. The minimum conductivity is Cahill's estimate of what vibrations alone would carry in the same solid fully disordered, at high temperature, and isn't the crystal's.", "An elastically stable crystal can still have unstable vibrations.", "The remaining notes are on the crystal's structure and ground state.", "The gap in r²SCAN is typically 20 to 30% too narrow, by our tests."], "structure": {"cell": {"a": 8.906, "c": 40.398}, "sites": [["Sr", "18e", 0.4133, 0, 0.25], ["Sc", "6a", 0, 0, 0.25], ["Sc", "6b", 0, 0, 0], ["Se", "36f", 0.0063, 0.291, 0.8033], ["O", "36f", 0.0464, 0.2063, 0.0313], ["O", "36f", 0.0646, 0.2397, 0.3895], ["O", "36f", 0.102, 0.2198, 0.2188]], "relaxed_in": "r²SCAN", "starting_structure": "a guess, made by putting other elements into another crystal's structure, and relaxing or resizing it with learned potentials"}, "values": {"bulk_modulus_GPa": 47.8, "shear_modulus_GPa": 25.7, "young_modulus_GPa": 65.4, "poisson_ratio": 0.27, "elastically_stable": true, "elastic_constants_GPa": {"C11": 96.9, "C12": 36.5, "C13": 34.9, "C33": 49.4, "C44": 31.8, "C14": 8.6}, "density_g_per_cm3": 4.0, "hydrostatic_bulk_modulus_GPa": 44.9, "bulk_modulus_bounds_GPa": [44.9, 50.6], "shear_modulus_bounds_GPa": [23.5, 27.9], "universal_anisotropy_index": 1.1, "bulk_over_shear_modulus": 1.86, "young_moduli_along_x_y_z_GPa": [67.0, 67.0, 31.1], "linear_compressibilities_along_x_y_z_per_TPa": [3.49, 3.49, 15.3], "longitudinal_sound_speed_km_per_s": 4.53, "transverse_sound_speed_km_per_s": 2.53, "mean_sound_speed_km_per_s": 2.82, "debye_temperature_K": 334, "minimum_lattice_thermal_conductivity_W_per_m_K": 0.84}, "ground_state": {"method": "r²SCAN", "program": "dft", "energy_above_hull_meV_per_atom": 0, "magnetic_order": "none"}, "run_times": {"this_property": ["r²SCAN relaxation in a fixed cell for the elastic constants, 5 runs (58 atoms, 25 k-points): from 19 s (2 steps) to 2.0 min (6 steps) on 16 vCPUs (Intel Xeon), summing to 6.5 min."]}}